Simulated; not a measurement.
{"formula": "ScZr3Rh12", "space_group": "P4/mmm", "property": "orbital make-up of the electronic states", "method": {"name": "r²SCAN, with Löwdin's projections of the states", "program": "our DFT code", "known_error": "In our tests on 61 crystals, our DFT code and VASP agreed within 0.05 eV on a centre and 1 point on a share nine times in ten, but another choice of orbitals often changes a share by 10 to 60% of itself, and typically moves a centre by 0.1 eV, or by 0.3 for an early metal's d and 0.7 for a metal's p."}, "notes": ["Our DFT code projects the states on free atoms' orbitals, made orthogonal by Löwdin's method, and our own script averages over energy, so counts and shares are approximate.", "A shell's centre is the mean energy of the middle 80% of its filled states, over all its element's atoms, and its marks are the means around their 10% and 90% points. Its count includes its share of the bonds, so a formally empty shell has one too.", "Energies are from the Fermi level, and states are counted down to −12 eV, or −17 for Sc 3d and Zr 4d. A shell may have gaps between its marks, so its centre is a mean and needn't be a level. Weight in a distant band can pull a mark far out, and the centre too.", "Densities of states are of both spins, and are converged to about 5%, except beside narrow peaks and in dips. Those at the Fermi level are averaged over about 0.1 eV, so beside a steep edge they take in its tail.", "The rest of the states lies in shells that aren't named, such as most elements' outer s, or in no orbital, as between the atoms. Most metals' empty p shells aren't projected on, so their neighbours' counts and shares take in part of that weight.", "The d shell of Sc is wide enough to take in part of the neighbours' states, so its weight in the filled states and at the Fermi level can be too high."], "structure": {"cell": {"a": 3.924, "c": 15.67}, "sites": [["Sc", "1a", 0, 0, 0], ["Zr", "1b", 0, 0, 0.5], ["Zr", "2g", 0, 0, 0.2488], ["Rh", "1c", 0.5, 0.5, 0], ["Rh", "1d", 0.5, 0.5, 0.5], ["Rh", "2h", 0.5, 0.5, 0.2492], ["Rh", "4i", 0, 0.5, 0.1237], ["Rh", "4i", 0, 0.5, 0.3744]], "relaxed_in": "r²SCAN", "starting_structure": "a guess, made by putting other elements into another crystal's structure, and relaxing or resizing it with learned potentials"}, "values": {"filled_shells": {"Sc 3d": {"electrons_per_atom": 1.8, "centre_eV": -2.49, "lower_mark_eV": -4.5, "upper_mark_eV": -0.5}, "Zr 4d": {"electrons_per_atom": 2.9, "centre_eV": -2.95, "lower_mark_eV": -4.8, "upper_mark_eV": -0.7}, "Rh 4d": {"electrons_per_atom": 8.3, "centre_eV": -2.6, "lower_mark_eV": -4.5, "upper_mark_eV": -0.8}}, "states_at_the_fermi_level_per_eV_per_atom": 0.87, "mean_states_per_eV_per_atom_in_ranges_from_the_fermi_level": {"−1.5 to 0 eV": 1.27, "−0.3 to 0 eV": 0.96, "0 to 0.3 eV": 0.74, "0 to 1.5 eV": 0.52}, "shares_at_the_fermi_level_percent": {"Rh 4d": 64, "Zr 4d": 13, "Sc 3d": 4, "the rest": 19}, "states_at_the_fermi_level_per_eV_per_atom_of_its_element": {"Sc 3d": 0.53, "Zr 4d": 0.6, "Rh 4d": 0.74}}, "ground_state": {"method": "r²SCAN", "program": "our DFT code", "energy_above_hull_meV_per_atom": 2, "magnetic_order": "none"}, "notes_on_the_results": {"notes": ["Within 1.5 eV of the Fermi level the density of states, per eV and atom and averaged over about 0.1 eV, is highest (1.95) at −1.15 eV. Within 1.5 eV of the Fermi level it is lowest (0.042) at the upper end of that range."]}, "run_times": {"this_property": ["Our DFT code, r²SCAN single point with density of states (16 atoms, 243 k-points, 1,445-point k-mesh for the density of states): 57 s on 16 vCPUs (Intel Xeon)."]}}